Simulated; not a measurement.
{"formula": "AgSbP2S6", "space_group": "P-1", "property": "Bader charges", "method": {"name": "r²SCAN+rVV10, with Bader's analysis of the density", "program": "our DFT code", "known_error": "In our tests on over 100 crystals, our DFT code's and VASP's mean charges of an element differed by 0.01 e in the median, and by about 0.3 e at most, in perchlorates, where our DFT code's match a calculation with all the electrons."}, "notes": ["Sites are numbered by element in the order of the structure's list, and are given only where an element's atoms differ by 0.05 e or more.", "A Bader charge is not an oxidation state: in a salt it's usually smaller, and in an alloy it also counts how the atoms share the space.", "Our own script averages the atoms' charges, and gives any maximum of the density on a bond between two like atoms of a non-metal or metalloid to those atoms.", "The values leave out spin–orbit coupling.", "The remaining notes are on the crystal's structure and ground state.", "r²SCAN+rVV10 puts Cu's and Ag's filled d levels too high, so such a compound's gap is typically 0.6 to 1.1 eV too narrow, and can close."], "structure": {"cell": {"a": 6.353, "b": 7.313, "c": 9.625, "alpha": 93.44, "beta": 90.62, "gamma": 95.38}, "sites": [["Ag", "2i", 0.0497, 0.4973, 0.3201], ["Sb", "2i", 0.4748, 0.1577, 0.2186], ["P", "2i", 0.0539, 0.894, 0.9242], ["P", "2i", 0.4506, 0.3808, 0.5639], ["S", "2i", 0.123, 0.0082, 0.7468], ["S", "2i", 0.1875, 0.3162, 0.0815], ["S", "2i", 0.2102, 0.2375, 0.4538], ["S", "2i", 0.3107, 0.8006, 0.019], ["S", "2i", 0.3073, 0.765, 0.403], ["S", "2i", 0.3363, 0.5091, 0.7459]], "relaxed_in": "r²SCAN+rVV10", "starting_structure": "a guess, made by putting other elements into another crystal's structure, and relaxing or resizing it with learned potentials"}, "values": {"mean_charges_e": {"Ag": 0.46, "Sb": 1.32, "P": 1.32, "S": -0.74}, "charges_of_unlike_sites_e": {"S1": -0.83, "S2": -0.7, "S3": -0.72, "S4": -0.72, "S5": -0.8, "S6": -0.66}, "mean_basin_volumes_Å3": {"Ag": 20.6, "Sb": 21.6, "P": 10.8, "S": 26.4}}, "ground_state": {"method": "r²SCAN+rVV10", "program": "our DFT code", "energy_above_hull_meV_per_atom": 0, "magnetic_order": "none"}, "run_times": {"this_property": ["Our DFT code, r²SCAN+rVV10 single point with Bader charges (20 atoms, 90 k-points): 22 s on 16 vCPUs (AMD EPYC)."]}}